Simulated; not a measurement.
{"material": "P4/nmm LaCuOS(001) on Pmc2₁ AlInN₂(100) [wurtzite (11-20)]", "family": "junctions of semiconductors and insulators", "design": {"substrate": "AlInN2", "film": "LaCuOS", "fit": 1}, "method": "One abrupt interface between two stoichiometric slabs in vacuum, at 0 K, with the film strained to the substrate. Indices are on the axes of each space group's standard setting. Each crystal was relaxed beforehand in r²SCAN+rVV10 in VASP. The learned potential PET-MAD ranked its faces and endings, and with D3 chose the arrangement, and but for magnetic metals and some other magnets set the film's thinning and inner displacements and each slab's far face, which DFT holds as they are. r²SCAN+rVV10 in our DFT code (PAW, 480 eV, dipole correction) relaxed up to 6 Å on each side of the interface, and the same atoms of each slab alone, for up to three pairs of endings. The values are those of the pair with the highest work of separation less the cost of its two cuts, which is the potential's less what the bare slabs gain in DFT. That pair's bare film is then compared, by its shape, with a table, made once beforehand, of the substrates that this library's calculations relaxed for the same cut of its face. Here the most like of them lies clearly above the lowest in a cell that tiles this one, of those with no more paired anions. So the film is also started from that lowest slab, strained to fit, and relaxed and run in the same way as the search's. It ends 0.13 J/m² lower, so the work of separation, the film's bare levels and the dipole are that film's. The field that carries the film's band edges to the interface in the joined cell is still fitted with the search's own film. Band edges are those of the unstrained bulk crystals in HSE06, plus any spin–orbit shift, lined up by the atoms' potentials in each slab's middle, and followed to the interface along any field there. The spin–orbit shifts of AlInN₂ and LaCuOS are from r²SCAN in VASP.", "check_against_measurements": {"summary": "The valence offsets were compared with published measurements on 103 pairs, whatever face was measured, and the conduction offsets on 40, many of them derived from measured gaps. They were 0.91 and 0.93 eV off (root mean square). Half of the valence offsets were within 0.38 eV, but 19 missed by over 1 eV, and the worst by 3.9 eV. Sorted afterwards, those with a face that is said to be made neutral by a partly filled plane, or with a warning of a field, did no better than predicting no change, and those with a gap of over 6 eV were about 1.2 eV off. The work and the dipole are unchecked. About a fifth of the library was added after this comparison: most of its magnets, ordered alloys and semimetals, every crystal of over 24 atoms, and those with Pr, Nd or a noble gas.", "properties": {"valence offset": {"bar": "missed, with a mean error in a change of 0.92 eV, against a bar of 0.35 and 1.76 for predicting no change", "least_change_taken_as_resolved": "0.95 eV"}, "conduction offset": {"bar": "missed, with a mean error in a change of 0.70 eV, against a bar of 0.35 and 1.42 for predicting no change", "least_change_taken_as_resolved": "0.95 eV"}}}, "warnings": ["Under this face, AlInN₂'s ordered cell has planes with unlike shares of In and Al, where a random alloy's are alike. So its bare levels and the values belong to this ordering and ending, and needn't be the alloy's.", "AlInN₂ is a small ordered cell, which stands for a crystal whose mixed atoms are usually disordered. Its gap and band edges may differ from a random one's by a few tenths of an eV.", "Nothing tests how far the two crystals would react in time, or whether this interface could be grown. Other faces, endings or oxygen contents can give very different values."], "caution": "Some of these results are doubtful; see the notes after them.", "substrate": {"formula": "AlInN2", "space_group": "Pmc2_1", "lattice_lengths_A": [3.288, 5.762, 5.368], "face": "(100)", "cells_in_the_ending": 1, "outer_planes_before_relaxing": "In₂N₂, Al₂N₂ at 1.6 Å", "on_the_relaxed_bare_face": "each element's outermost atom lies at a depth of 0.0 Å for N, 0.0 Å for In and 1.6 Å for Al", "hse06_gap_eV": 2.51, "r2scan_rvv10_gap_without_spin_orbit_coupling_eV": 1.75, "spin_orbit_coupling_included": true, "bare_ionisation_energy_eV": 5.71, "bare_electron_affinity_eV": 3.2}, "film": {"formula": "LaCuOS", "space_group": "P4/nmm", "lattice_lengths_A": [3.965, 3.965, 8.464], "face": "(001)", "cells_in_the_ending": 1, "outer_planes_before_relaxing": "Cu, S at 1.3 Å, La at 3.0 Å (the cut goes through a plane of Cu₂, and leaves it partly filled, with Cu)", "on_the_relaxed_bare_face": "each element's outermost atom lies at a depth of 0.0 Å for Cu, 0.5 Å for S, 2.4 Å for La and 3.7 Å for O", "note": "The lattice lengths are the unstrained crystal's, and the bare levels the strained film's.", "hse06_gap_eV": 2.86, "r2scan_rvv10_gap_without_spin_orbit_coupling_eV": 1.91, "spin_orbit_coupling_included": true, "bare_ionisation_energy_eV": 5.76, "bare_electron_affinity_eV": 2.9}, "fit": "2 cells of LaCuOS(001) on 1 of AlInN₂(100), with [1-10] along [001], in 30.9 Å² and 96 atoms; the film is strained by +2.8% and −4.2% in the plane and +0.9% along its normal", "values": {"valence_offset_eV": 0.56, "conduction_offset_eV": 0.9, "work_of_separation_J_per_m2": 2.29, "shortest_distance_across_A": 1.85, "interface_dipole_eV": 0.6, "alignment": "staggered (type II), with the lower conduction edge in AlInN₂ and the higher valence edge in LaCuOS"}, "standard_errors": {}, "definitions": {"valence_offset_eV": "The film's valence edge less the substrate's.", "conduction_offset_eV": "The film's conduction edge less the substrate's.", "work_of_separation_J_per_m2": "The energy to part the interface into two relaxed slabs, with the film still strained.", "shortest_distance_across_A": "The shortest distance between an atom of the substrate and one of the film.", "interface_dipole_eV": "How far joining raises the film's levels against the substrate's, from where a common vacuum level puts them."}, "search": ["the learned potential PET-MAD, with D3's dispersion, relaxed 32 placings of 2 pairs of endings, and has a work of separation of 2.44 J/m² for this one, against its own bare slabs", "AlInN₂ ends, before relaxing and in one cell of its face, in In₂N₂, Al₂N₂ at 1.6 Å", "LaCuOS ends, before relaxing and in one cell of its face, in Cu, S at 1.3 Å, La at 3.0 Å (the cut goes through a plane of Cu₂, and leaves it partly filled, with Cu)", "AlInN₂'s indices are on its ordered cell's axes, and its (100) is the (11-20) face of its parent wurtzite"], "other_endings": ["with AlInN₂ ending in Al₂N₂, In₂N₂ at 1.6 Å, the search's own cells rank 0.25 J/m² behind in the same DFT, and that pair was taken no further"], "bonding": "shortest distance across 1.85 Å (Cu–N, the film's atom first); contacts within 1.17 times their covalent radii and 0.7 Å of both atoms' shortest: Cu–N 6.5 per nm² at 1.85–1.94 Å, S–In 6.5 per nm² at 2.58–2.77 Å", "structure": {"cell_A": [[5.368, 0.0, 0.0], [0.0, 5.762, 0.0], [0.0, 0.0, 57.6]], "symbols": "Al Al N N In In N N Al Al N N In In N N Al Al N N In In N N Al Al N N In In N N Al Al N N In In N N Al Al N N In In N N Cu S La O O La S Cu Cu S La O O La S Cu Cu S La O O La S Cu Cu S La O O La S Cu Cu S La O O La S Cu Cu S La O O La S Cu", "substrate_atoms": 48, "positions_from_the_learned_potential_A": [[2.76, 3.59, 6.91], [0.07, 2.18, 6.91], [4.51, 3.67, 6.6], [1.82, 2.1, 6.6], [5.34, 4.79, 8.19], [2.66, 0.98, 8.18], [2.15, 4.67, 8.31], [4.83, 1.09, 8.31], [2.7, 3.79, 9.94], [0.02, 1.97, 9.94], [4.59, 3.68, 9.89], [1.9, 2.08, 9.9], [0.0, 4.75, 11.56], [2.69, 1.01, 11.56], [2.19, 4.67, 11.56], [4.87, 1.09, 11.56], [2.7, 3.81, 13.2], [0.01, 1.96, 13.2], [4.57, 3.65, 13.2], [1.89, 2.11, 13.2], [0.0, 4.75, 14.84], [2.69, 1.01, 14.84], [2.19, 4.67, 14.84], [4.87, 1.09, 14.84], [2.7, 3.81, 16.49], [0.01, 1.96, 16.49], [4.57, 3.65, 16.49], [1.89, 2.11, 16.49], [0.0, 4.75, 18.13], [2.69, 1.01, 18.13], [2.19, 4.67, 18.13], [4.87, 1.09, 18.13], [2.7, 3.81, 19.78], [0.01, 1.96, 19.78], [4.57, 3.65, 19.78], [1.89, 2.11, 19.78], [5.36, 4.76, 21.41], [2.67, 1.01, 21.43], [2.17, 4.68, 21.38], [4.85, 1.1, 21.41], [2.67, 3.82, 23.0], [5.36, 1.97, 23.04], [4.56, 3.67, 23.09], [1.87, 2.11, 23.1], [5.36, 4.8, 24.72], [2.67, 1.07, 24.8], [2.08, 4.76, 24.51], [4.8, 1.09, 24.61], [3.29, 2.46, 51.0], [4.62, 1.01, 50.2], [1.93, 1.04, 48.44], [3.28, 2.48, 47.19], [3.28, 5.36, 47.17], [4.62, 1.04, 45.9], [1.93, 1.03, 44.29], [3.27, 2.48, 42.93], [3.28, 5.36, 42.93], [4.62, 1.03, 41.57], [1.93, 1.04, 39.94], [3.27, 2.48, 38.66], [3.27, 5.36, 38.66], [4.62, 1.04, 37.39], [1.93, 1.03, 35.75], [3.27, 2.48, 34.39], [3.28, 5.36, 34.39], [4.62, 1.03, 33.03], [1.93, 1.04, 31.41], [3.28, 2.48, 30.16], [3.28, 5.36, 30.14], [4.61, 1.04, 28.87], [1.98, 1.2, 27.28], [3.04, 4.07, 25.92], [0.6, 5.34, 51.0], [1.94, 3.9, 50.2], [4.62, 3.92, 48.44], [0.59, 5.36, 47.19], [0.59, 2.48, 47.17], [1.93, 3.92, 45.9], [4.62, 3.92, 44.29], [0.59, 5.36, 42.93], [0.59, 2.48, 42.93], [1.93, 3.92, 41.57], [4.62, 3.92, 39.94], [0.59, 5.36, 38.66], [0.59, 2.48, 38.66], [1.93, 3.92, 37.39], [4.62, 3.92, 35.75], [0.59, 5.36, 34.39], [0.59, 2.48, 34.39], [1.93, 3.92, 33.03], [4.62, 3.92, 31.42], [0.59, 5.36, 30.15], [0.59, 2.48, 30.15], [1.93, 3.92, 28.87], [4.73, 3.88, 27.22], [0.2, 2.05, 26.09]], "relaxed_positions_A": [[2.76, 3.59, 6.91], [0.07, 2.18, 6.91], [4.51, 3.67, 6.6], [1.82, 2.1, 6.6], [5.34, 4.79, 8.19], [2.66, 0.98, 8.18], [2.15, 4.67, 8.31], [4.83, 1.09, 8.31], [2.7, 3.79, 9.94], [0.02, 1.97, 9.94], [4.59, 3.68, 9.89], [1.9, 2.08, 9.9], [0.0, 4.75, 11.56], [2.69, 1.01, 11.56], [2.19, 4.67, 11.56], [4.87, 1.09, 11.56], [2.7, 3.81, 13.2], [0.01, 1.96, 13.2], [4.57, 3.65, 13.2], [1.89, 2.11, 13.2], [0.0, 4.75, 14.84], [2.69, 1.01, 14.84], [2.19, 4.67, 14.84], [4.87, 1.09, 14.84], [2.7, 3.81, 16.49], [0.01, 1.96, 16.49], [4.57, 3.65, 16.49], [1.89, 2.11, 16.49], [0.0, 4.75, 18.13], [2.69, 1.01, 18.13], [2.19, 4.67, 18.13], [4.87, 1.09, 18.13], [2.7, 3.81, 19.78], [0.01, 1.96, 19.78], [4.57, 3.65, 19.78], [1.89, 2.11, 19.78], [5.36, 4.76, 21.43], [2.67, 1.02, 21.45], [2.17, 4.68, 21.38], [4.86, 1.1, 21.41], [2.67, 3.82, 23.01], [5.35, 1.97, 23.05], [4.55, 3.68, 23.09], [1.87, 2.12, 23.11], [5.35, 4.79, 24.75], [2.66, 1.08, 24.83], [2.07, 4.77, 24.51], [4.79, 1.08, 24.61], [3.26, 2.45, 51.11], [4.6, 1.01, 50.31], [1.91, 1.03, 48.55], [3.25, 2.47, 47.3], [3.25, 5.35, 47.28], [4.6, 1.03, 46.01], [1.91, 1.03, 44.4], [3.25, 2.47, 43.04], [3.25, 5.35, 43.05], [4.6, 1.03, 41.69], [1.91, 1.03, 40.05], [3.25, 2.47, 38.77], [3.25, 5.35, 38.78], [4.6, 1.03, 37.5], [1.91, 1.03, 35.86], [3.25, 2.47, 34.5], [3.25, 5.35, 34.5], [4.6, 1.03, 33.15], [1.91, 1.03, 31.51], [3.26, 2.47, 30.24], [3.25, 5.35, 30.22], [4.59, 1.02, 28.95], [1.94, 1.19, 27.3], [3.05, 4.08, 25.92], [0.58, 5.34, 51.11], [1.92, 3.89, 50.31], [4.6, 3.91, 48.55], [0.57, 5.35, 47.3], [0.57, 2.47, 47.28], [1.91, 3.91, 46.01], [4.6, 3.91, 44.4], [0.57, 5.35, 43.04], [0.57, 2.47, 43.05], [1.91, 3.91, 41.69], [4.6, 3.91, 40.05], [0.57, 5.35, 38.77], [0.57, 2.47, 38.78], [1.91, 3.91, 37.5], [4.6, 3.91, 35.86], [0.57, 5.35, 34.5], [0.57, 2.47, 34.5], [1.91, 3.91, 33.15], [4.6, 3.91, 31.51], [0.57, 5.35, 30.23], [0.57, 2.47, 30.23], [1.91, 3.9, 28.95], [4.68, 3.88, 27.29], [0.15, 2.11, 26.08]], "largest_force_eV_per_A": 0.062}, "notes_on_the_results": {"warnings": ["LaCuOS's bare levels, and so the dipole, are those of its partly filled plane, and may be far from a real surface's. So may the line-up, where the crystals hardly bond.", "The joined cell has rearranged, moving an atom of Cu in LaCuOS by 1.3 Å, and another search could end elsewhere.", "The crystals have begun to react or mix, and the values include that. These atoms have lost at least half of their shortest bonds to their own crystal, and are bonded to the other: 1 S of LaCuOS (from Cu to In) and 1 Cu of LaCuOS (from S to N).", "Alone, the slab of LaCuOS has rearranged, moving an atom of Cu by 2.7 Å. Its bare levels are that slab's, and the work is measured against it.", "The joined cell is the search's own, and wasn't started again from the lower bare film, so it may not be the lowest. A lower one would have a higher work, and could have another line-up and dipole.", "The comparison with measurements had each search's own bare slabs and joined cell, so it doesn't test a work that is found this way."]}, "run_times": ["structure search with the learned potential PET-MAD and D3 (96 atoms): 270 s on 16 vCPUs (AMD EPYC).", "r²SCAN+rVV10 potentials and edges of a bulk crystal in our DFT code, 2 runs (8 atoms): 4 to 5 s each on 16 vCPUs (AMD EPYC).", "HSE06 band edges of a bulk crystal in our DFT code, 2 runs (8 atoms): 9 s each on 16 vCPUs (AMD EPYC).", "r²SCAN+rVV10 relaxation of a slab in our DFT code, 5 runs (48 to 96 atoms): 38 to 1,292 s each on 16 vCPUs (AMD EPYC, Intel Xeon).", "r²SCAN+rVV10 single point of a slab in our DFT code, 5 runs (48 to 96 atoms): 15 to 125 s each on 16 vCPUs (AMD EPYC, Intel Xeon).", "r²SCAN+rVV10 relaxation of the film that starts from the table's slab in our DFT code (48 atoms): 251 s on 16 vCPUs (Intel Xeon).", "r²SCAN+rVV10 single point of the film that starts from the table's slab in our DFT code (48 atoms): 41 s on 16 vCPUs (Intel Xeon).", "HSE06 band edges of AlInN₂, at listed points and over the zone, in our DFT code (8 atoms): 13 s on 16 vCPUs (Intel Xeon).", "HSE06 band edges of LaCuOS, at listed points and over the zone, in our DFT code (8 atoms): 12 s on 16 vCPUs (Intel Xeon)."]}